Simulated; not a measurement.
{"series": "Defects on a site of Ga in β-Ga2O3, at the charge +1", "what_changes": "the guest", "about": "These values are gathered from the members' own records, and the series may have further members that aren't given here. A pair of members is compared in the methods that have both. The methods disagree on it if two put it in opposite orders, each by more than any stated margin, and it's otherwise too close to tell if one is within that margin. Signs are counted likewise. A percentage is null where the mean size is within the margin. Agreement between methods doesn't show that they're right.", "quantities": [{"quantity": "the relaxation volume with the Fermi level tied to the conduction band's edge, in Å³", "methods_and_checks": ["Plane-wave PAW DFT, from supercells' stresses, with each method on its own lattice. Against measurements, and as a share of their mean size, HSE06 missed the volumes of 12 dopants in Si, Ge, GaAs and diamond by 20% on average, the pressure shifts of 16 levels in Si, Ge, GaAs and InP by 19%, and the traceless dipoles of 6 defects in Si and diamond by 26%, with every clear sign right. Most of those levels' shifts are largely the band's own. No other host was checked, and so no oxide or nitride."], "members": [{"member": "Ag on a site of Ga", "HSE06": 12.0, "DD-r²SCAN": 11.7, "r²SCAN": 12.1}, {"member": "Au on a site of Ga", "DD-r²SCAN": 13.0, "r²SCAN": 13.4}, {"member": "Bi on a site of Ga", "HSE06": 21.1, "DD-r²SCAN": 20.4}, {"member": "Ca on a site of Ga"}, {"member": "Cd on a site of Ga", "HSE06": 15.9, "DD-r²SCAN": 18.5, "r²SCAN": 15.4}, {"member": "Co on a site of Ga", "HSE06": 2.3, "DD-r²SCAN": 2.5, "r²SCAN": 2.4}, {"member": "Cr on a site of Ga", "HSE06": 5.0, "DD-r²SCAN": 5.2, "r²SCAN": 5.2}, {"member": "Cu on a site of Ga", "HSE06": 8.3, "DD-r²SCAN": 7.9, "r²SCAN": 6.6}, {"member": "Fe on a site of Ga", "HSE06": 6.4, "DD-r²SCAN": 6.4, "r²SCAN": 6.2}, {"member": "Ge on a site of Ga", "HSE06": 6.6, "DD-r²SCAN": 6.3, "r²SCAN": 6.3}, {"member": "Hf on a site of Ga", "HSE06": 15.4, "DD-r²SCAN": 15.2, "r²SCAN": 14.9}, {"member": "Hg on a site of Ga", "HSE06": 16.9, "DD-r²SCAN": 16.3, "r²SCAN": 16.8}, {"member": "Ir on a site of Ga", "HSE06": 10.0, "DD-r²SCAN": 10.0, "r²SCAN": 10.1}, {"member": "Mg on a site of Ga"}, {"member": "Mn on a site of Ga", "HSE06": 4.4, "DD-r²SCAN": 4.5, "r²SCAN": 4.4}, {"member": "Mo on a site of Ga", "HSE06": 12.1, "DD-r²SCAN": 12.2, "r²SCAN": 12.1}, {"member": "Nb on a site of Ga", "HSE06": 13.5, "DD-r²SCAN": 13.6, "r²SCAN": 13.5}, {"member": "Ni on a site of Ga", "HSE06": 2.1, "DD-r²SCAN": 1.9, "r²SCAN": 2.3}, {"member": "Os on a site of Ga", "HSE06": 10.7, "DD-r²SCAN": 10.7, "r²SCAN": 10.7}, {"member": "Pb on a site of Ga", "HSE06": 18.0, "DD-r²SCAN": 17.5, "r²SCAN": 18.1}, {"member": "Pd on a site of Ga", "HSE06": 8.6, "DD-r²SCAN": 8.5, "r²SCAN": 8.9}, {"member": "Pt on a site of Ga", "HSE06": 10.0, "DD-r²SCAN": 9.9, "r²SCAN": 10.2}, {"member": "Re on a site of Ga", "HSE06": 12.0, "DD-r²SCAN": 12.1, "r²SCAN": 12.0}, {"member": "Rh on a site of Ga", "HSE06": 8.5, "DD-r²SCAN": 8.6, "r²SCAN": 8.8}, {"member": "Si on a site of Ga", "HSE06": 2.9, "DD-r²SCAN": 2.8, "r²SCAN": 2.6}, {"member": "Sn on a site of Ga", "HSE06": 13.6, "DD-r²SCAN": 13.3, "r²SCAN": 13.5}, {"member": "Ta on a site of Ga", "HSE06": 13.9, "DD-r²SCAN": 13.8, "r²SCAN": 13.9}, {"member": "Tc on a site of Ga", "HSE06": 10.9, "DD-r²SCAN": 11.1, "r²SCAN": 11.0}, {"member": "Ti on a site of Ga", "HSE06": 8.4, "DD-r²SCAN": 8.5, "r²SCAN": 8.4}, {"member": "W on a site of Ga", "HSE06": 12.9, "DD-r²SCAN": 12.9, "r²SCAN": 12.7}, {"member": "Zn on a site of Ga", "HSE06": 13.5, "r²SCAN": 11.8, "HSEsol": 12.9}, {"member": "Zr on a site of Ga", "HSE06": 15.7, "DD-r²SCAN": 15.7, "r²SCAN": 15.5}, {"member": "vanadium on a site of Ga", "HSE06": 6.5, "DD-r²SCAN": 6.5, "r²SCAN": 6.5}]}]}